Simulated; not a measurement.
{"material": "Cmc2₁ Cs₂S₃(010) on P-4m2 AlInP₂(001) [zincblende (100)]", "family": "junctions of semiconductors and insulators", "design": {"substrate": "AlInP2", "film": "Cs2S3", "fit": 1}, "method": "One abrupt interface between two stoichiometric slabs in vacuum, at 0 K, with the film strained to the substrate. Indices are on the axes of each space group's standard setting. Each crystal was relaxed beforehand in r²SCAN+rVV10 in VASP. The learned potential PET-MAD ranked its faces and endings, and with D3 chose the arrangement, and but for magnetic metals and some other magnets set the film's thinning and inner displacements and each slab's far face, which DFT holds as they are. r²SCAN+rVV10 in our DFT code (PAW, 480 eV, dipole correction) relaxed up to 6 Å on each side of the interface, and the same atoms of each slab alone, for up to three pairs of endings. The values are those of the pair with the highest work of separation less the cost of its two cuts, which is the potential's less what the bare slabs gain in DFT. Band edges are those of the unstrained bulk crystals in HSE06, plus any spin–orbit shift from r²SCAN in VASP, lined up by the atoms' potentials in each slab's middle, and followed to the interface along any field there.", "check_against_measurements": {"summary": "The valence offsets were compared with published measurements on 103 pairs, whatever face was measured, and the conduction offsets on 40, many of them derived from measured gaps. They were 0.91 and 0.93 eV off (root mean square). Half of the valence offsets were within 0.38 eV, but 19 missed by over 1 eV, and the worst by 3.9 eV. Sorted afterwards, those with a face that is said to be made neutral by a partly filled plane, or with a warning of a field, did no better than predicting no change, and those with a gap of over 6 eV were about 1.2 eV off. The work and the dipole are unchecked. About a fifth of the library was added after this comparison: most of its magnets, ordered alloys and semimetals, every crystal of over 24 atoms, and those with Pr, Nd or a noble gas.", "properties": {"valence offset": {"bar": "missed, with a mean error in a change of 0.92 eV, against a bar of 0.35 and 1.76 for predicting no change", "least_change_taken_as_resolved": "0.95 eV"}, "conduction offset": {"bar": "missed, with a mean error in a change of 0.70 eV, against a bar of 0.35 and 1.42 for predicting no change", "least_change_taken_as_resolved": "0.95 eV"}}}, "warnings": ["Under this face, AlInP₂'s ordered cell has planes with unlike shares of In and Al, where a random alloy's are alike. So its bare levels and the values belong to this ordering and ending, and needn't be the alloy's.", "AlInP₂ is a small ordered cell, which stands for a crystal whose mixed atoms are usually disordered. Its gap and band edges may differ from a random one's by a few tenths of an eV.", "Nothing tests how far the two crystals would react in time, or whether this interface could be grown. Other faces, endings or oxygen contents can give very different values."], "caution": "Some of these results are doubtful; see the notes after them.", "substrate": {"formula": "AlInP2", "space_group": "P-4m2", "lattice_lengths_A": [4.0, 4.0, 5.688], "face": "(001)", "cells_in_the_ending": 2, "outer_planes_before_relaxing": "In, P₂ at 1.5 Å, Al₂ at 2.8 Å", "on_the_relaxed_bare_face": "each element's outermost atom lies at a depth of 0.0 Å for In, 0.3 Å for P and 1.7 Å for Al", "hse06_gap_eV": 2.19, "r2scan_rvv10_gap_without_spin_orbit_coupling_eV": 1.84, "spin_orbit_coupling_included": true, "bare_ionisation_energy_eV": 5.25, "bare_electron_affinity_eV": 3.06}, "film": {"formula": "Cs2S3", "space_group": "Cmc2_1", "lattice_lengths_A": [7.67, 10.953, 7.985], "face": "(010)", "cells_in_the_ending": 1, "outer_planes_before_relaxing": "Cs, Cs at 0.4 Å, S₂ at 1.1 Å, S at 1.5 Å", "on_the_relaxed_bare_face": "each element's outermost atom lies at a depth of 0.0 Å for Cs and 0.9 Å for S", "note": "The lattice lengths are the unstrained crystal's, and the bare levels the strained film's.", "hse06_gap_eV": 2.42, "r2scan_rvv10_gap_without_spin_orbit_coupling_eV": 1.62, "spin_orbit_coupling_included": true, "bare_ionisation_energy_eV": 3.37, "bare_electron_affinity_eV": 0.95}, "fit": "1 cell of Cs₂S₃(010) on 4 of AlInP₂(001), with [001] along [010], in 64.0 Å² and 104 atoms; the film is strained by +4.3% and +0.2% in the plane and −1.9% along its normal", "values": {"valence_offset_eV": -0.19, "conduction_offset_eV": 0.04, "work_of_separation_J_per_m2": 0.59, "shortest_distance_across_A": 2.53, "interface_dipole_eV": -2.07, "alignment": "between types I and II, as the two conduction edges are nearly level"}, "standard_errors": {}, "definitions": {"valence_offset_eV": "The film's valence edge less the substrate's.", "conduction_offset_eV": "The film's conduction edge less the substrate's.", "work_of_separation_J_per_m2": "The energy to part the interface into two relaxed slabs, with the film still strained.", "shortest_distance_across_A": "The shortest distance between an atom of the substrate and one of the film.", "interface_dipole_eV": "How far joining raises the film's levels against the substrate's, from where a common vacuum level puts them."}, "search": ["the learned potential PET-MAD, with D3's dispersion, relaxed 32 placings, and has a work of separation of 0.62 J/m² for this one", "AlInP₂(001) is made neutral by a partly filled outer plane, and ends, before relaxing and in 2 cells of its face, in In, P₂ at 1.5 Å, Al₂ at 2.8 Å", "Cs₂S₃ ends, before relaxing and in one cell of its face, in Cs, Cs at 0.4 Å, S₂ at 1.1 Å, S at 1.5 Å", "AlInP₂'s indices are on its ordered cell's axes, and its (001) is the (100) face of its parent zincblende"], "other_endings": [], "bonding": "shortest distance across 2.53 Å (S–In, the film's atom first); contacts within 1.17 times their covalent radii and 0.7 Å of both atoms' shortest: S–In 1.6 per nm² at 2.53 Å, Cs–P 6.3 per nm² at 3.49–3.87 Å, Cs–In 1.6 per nm² at 3.96 Å", "structure": {"cell_A": [[0.0, 7.999, 0.0], [-7.999, 0.0, 0.0], [0.0, 0.0, 56.0]], "symbols": "In P P Al Al P P In In P P Al Al P P In In P P Al Al P P In In P P Al Al P P In In P P Al Al P P In In P P Al Al P P In In P P Al Al P P In In P P Al Al P P In Cs Cs S S S S S S Cs Cs Cs Cs S S S S S S Cs Cs Cs Cs S S S S S S Cs Cs Cs Cs S S S S S S Cs Cs", "substrate_atoms": 64, "positions_from_the_learned_potential_A": [[-0.0, 0.01, 6.54], [-0.0, 5.65, 6.84], [-0.0, 2.36, 6.84], [-6.0, 2.0, 8.2], [-6.0, 6.0, 8.2], [-5.98, 4.0, 9.52], [-2.02, 4.0, 9.52], [0.0, 0.0, 11.07], [0.0, 4.0, 11.07], [-0.0, 6.0, 12.62], [0.0, 2.0, 12.62], [-6.0, 2.0, 13.91], [-6.0, 6.0, 13.91], [-6.0, 4.0, 15.2], [-2.0, 4.0, 15.2], [0.0, 0.0, 16.75], [0.0, 4.0, 16.75], [-0.0, 6.0, 18.3], [0.0, 2.0, 18.3], [-6.0, 2.0, 19.6], [-6.0, 6.0, 19.6], [-6.0, 4.0, 20.89], [-2.0, 4.0, 20.89], [-8.0, 0.0, 22.45], [-0.0, 3.99, 22.41], [-7.98, 5.97, 23.94], [-8.0, 2.03, 23.95], [-6.06, 2.05, 25.32], [-6.05, 5.92, 25.31], [-5.76, 3.99, 26.71], [-2.29, 4.02, 26.59], [-0.05, 4.11, 27.56], [-4.0, 4.01, 6.54], [-4.0, 1.65, 6.84], [-4.0, 6.36, 6.84], [-2.0, 6.0, 8.2], [-2.0, 2.0, 8.2], [-1.98, 8.0, 9.52], [-6.02, 0.0, 9.52], [-4.0, 4.0, 11.07], [-4.0, 0.0, 11.07], [-4.0, 2.0, 12.62], [-4.0, 6.0, 12.62], [-2.0, 6.0, 13.91], [-2.0, 2.0, 13.91], [-2.0, 0.0, 15.2], [-6.0, 0.0, 15.2], [-4.0, 4.0, 16.75], [-4.0, 0.0, 16.75], [-4.0, 2.0, 18.3], [-4.0, 6.0, 18.3], [-2.0, 6.0, 19.6], [-2.0, 2.0, 19.6], [-2.0, 0.0, 20.89], [-6.0, 0.0, 20.89], [-4.0, 4.0, 22.48], [-4.01, 0.0, 22.44], [-4.01, 1.97, 24.03], [-4.0, 6.03, 24.03], [-1.92, 5.97, 25.29], [-1.95, 2.05, 25.31], [-1.62, 0.01, 26.67], [-6.35, 7.98, 26.6], [-3.99, 7.89, 26.71], [-3.08, 6.69, 49.46], [-7.08, 4.08, 49.21], [-0.75, 1.11, 48.52], [-5.4, 1.12, 48.51], [-7.07, 7.96, 48.07], [-3.08, 4.0, 47.23], [-1.38, 5.15, 46.79], [-4.78, 5.14, 46.79], [-3.07, 0.31, 46.03], [-7.08, 2.43, 45.62], [-7.07, 6.49, 44.25], [-3.07, 4.26, 43.83], [-4.76, 1.15, 43.14], [-1.39, 1.15, 43.14], [-3.07, 0.01, 42.69], [-7.07, 4.01, 41.82], [-5.39, 5.15, 41.38], [-0.76, 5.15, 41.38], [-7.07, 0.26, 40.69], [-3.07, 2.49, 40.26], [-3.07, 6.49, 38.88], [-7.07, 4.26, 38.45], [-0.76, 1.15, 37.77], [-5.39, 1.15, 37.77], [-7.07, 0.01, 37.32], [-3.07, 4.01, 36.45], [-1.39, 5.15, 36.0], [-4.76, 5.15, 36.0], [-3.07, 0.26, 35.32], [-7.07, 2.49, 34.89], [-7.03, 6.55, 33.73], [-2.9, 4.34, 32.99], [-4.87, 1.17, 32.47], [-1.48, 1.15, 32.45], [-3.19, 0.07, 31.94], [-6.98, 3.93, 31.15], [-5.5, 5.35, 30.95], [-0.61, 4.52, 29.98], [-7.48, 0.08, 29.9], [-3.78, 2.67, 29.52]], "relaxed_positions_A": [[-0.0, 0.01, 6.54], [-0.0, 5.65, 6.84], [-0.0, 2.36, 6.84], [-6.0, 2.0, 8.2], [-6.0, 6.0, 8.2], [-5.98, 4.0, 9.52], [-2.02, 4.0, 9.52], [0.0, 0.0, 11.07], [0.0, 4.0, 11.07], [0.0, 6.0, 12.62], [0.0, 2.0, 12.62], [-6.0, 2.0, 13.91], [-6.0, 6.0, 13.91], [-6.0, 4.0, 15.2], [-2.0, 4.0, 15.2], [0.0, 0.0, 16.75], [0.0, 4.0, 16.75], [0.0, 6.0, 18.3], [0.0, 2.0, 18.3], [-6.0, 2.0, 19.6], [-6.0, 6.0, 19.6], [-6.0, 4.0, 20.89], [-2.0, 4.0, 20.89], [-8.0, 0.0, 22.44], [-0.0, 3.98, 22.41], [-7.98, 5.97, 23.94], [-8.0, 2.01, 23.96], [-6.05, 2.05, 25.32], [-6.05, 5.91, 25.31], [-5.75, 3.98, 26.72], [-2.3, 4.02, 26.61], [-0.05, 4.12, 27.59], [-4.0, 4.01, 6.54], [-4.0, 1.65, 6.84], [-4.0, 6.36, 6.84], [-2.0, 6.0, 8.2], [-2.0, 2.0, 8.2], [-1.98, 8.0, 9.52], [-6.02, 0.0, 9.52], [-4.0, 4.0, 11.07], [-4.0, 0.0, 11.07], [-4.0, 2.0, 12.62], [-4.0, 6.0, 12.62], [-2.0, 6.0, 13.91], [-2.0, 2.0, 13.91], [-2.0, 0.0, 15.2], [-6.0, 0.0, 15.2], [-4.0, 4.0, 16.75], [-4.0, 0.0, 16.75], [-4.0, 2.0, 18.3], [-4.0, 6.0, 18.3], [-2.0, 6.0, 19.6], [-2.0, 2.0, 19.6], [-2.0, 0.0, 20.89], [-6.0, 0.0, 20.89], [-4.0, 3.99, 22.47], [-4.01, 0.0, 22.45], [-4.0, 1.98, 24.03], [-4.0, 6.02, 24.03], [-1.93, 5.96, 25.28], [-1.95, 2.04, 25.31], [-1.6, -0.0, 26.67], [-6.36, 7.98, 26.61], [-3.98, 7.86, 26.79], [-3.08, 6.7, 49.46], [-7.08, 4.09, 49.22], [-0.75, 1.12, 48.52], [-5.4, 1.13, 48.51], [-7.07, 7.97, 48.07], [-3.08, 4.01, 47.24], [-1.38, 5.16, 46.79], [-4.78, 5.15, 46.79], [-3.07, 0.32, 46.04], [-7.08, 2.43, 45.62], [-7.07, 6.5, 44.26], [-3.07, 4.27, 43.83], [-4.76, 1.16, 43.14], [-1.39, 1.16, 43.14], [-3.07, 0.02, 42.69], [-7.07, 4.02, 41.83], [-5.39, 5.16, 41.38], [-0.76, 5.16, 41.38], [-7.07, 0.27, 40.69], [-3.07, 2.5, 40.27], [-3.07, 6.5, 38.89], [-7.07, 4.27, 38.46], [-0.76, 1.16, 37.77], [-5.39, 1.16, 37.77], [-7.07, 0.02, 37.32], [-3.07, 4.02, 36.46], [-1.39, 5.16, 36.01], [-4.76, 5.16, 36.01], [-3.07, 0.27, 35.32], [-7.07, 2.5, 34.89], [-7.03, 6.57, 33.74], [-2.89, 4.35, 33.01], [-4.88, 1.2, 32.5], [-1.48, 1.15, 32.47], [-3.2, 0.08, 31.96], [-6.95, 3.94, 31.16], [-5.49, 5.38, 30.99], [-0.61, 4.55, 30.02], [-7.49, 0.11, 29.91], [-3.8, 2.69, 29.54]], "largest_force_eV_per_A": 0.055}, "notes_on_the_results": {"warnings": ["AlInP₂'s bare levels, and so the dipole, are those of its partly filled plane, and may be far from a real surface's. So may the line-up, where the crystals hardly bond.", "The joined cell has rearranged, moving an atom of In in AlInP₂ by 1.4 Å, and another search could end elsewhere."]}, "run_times": ["structure search with the learned potential PET-MAD and D3 (104 atoms): 225 s on 16 vCPUs (AMD EPYC).", "r²SCAN+rVV10 potentials and edges of a bulk crystal in our DFT code, 2 runs (4 to 10 atoms): 5 to 7 s each on 16 vCPUs (AMD EPYC).", "HSE06 band edges of a bulk crystal in our DFT code, 2 runs (4 to 10 atoms): 7 to 14 s each on 16 vCPUs (AMD EPYC).", "r²SCAN+rVV10 relaxation of a slab in our DFT code, 3 runs (40 to 104 atoms): 32 to 106 s each on 16 vCPUs (Intel Xeon).", "r²SCAN+rVV10 single point of a slab in our DFT code, 3 runs (40 to 104 atoms): 38 to 184 s each on 16 vCPUs (Intel Xeon)."]}